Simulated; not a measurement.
{"formula": "CsSiBO4", "space_group": "Pna2_1", "property": "effective masses", "method": {"name": "r²SCAN without spin–orbit coupling or phonons, as the bare bands' conductivity masses, averaged over each edge's carriers at 300 K", "program": "The DFT code and BoltzTraP2 26.3.1", "known_error": "We have no test on bands as narrow as its holes', whose masses depend strongly on the functional, and whose real carriers often hop as small polarons, while in our tests the electrons' masses of 12 semiconductors were 8% off HSE06's."}, "notes": ["A carrier's mass is the harmonic mean over directions.", "The distance to the next band is the least at one k-point, among the states within 0.1 eV of the edge.", "Coordinates of k are in the reciprocal axes of the conventional cell.", "The remaining notes are on the crystal's structure and ground state.", "The gap in r²SCAN is typically 20 to 30% too narrow, by our tests."], "caution": "The crystal's structure or ground state is in some doubt; see the notes after the results.", "values": {"electron_mass_mₑ": 0.5, "electron_masses_by_direction_mₑ": {"along b": 0.43, "along c": 0.45, "along a": 0.69}, "electron_density_of_states_mass_mₑ": 0.5, "effective_density_of_conduction_states_at_300_K_per_cm3": 8.9e+18, "conduction_bottom_at": "Γ", "distance_to_the_next_conduction_band_eV": 0.12, "hole_mass_mₑ": 3.8, "hole_masses_by_direction_mₑ": {"along a": 2.1, "along b": 4.2, "along c": 13}, "hole_density_of_states_mass_mₑ": 7.2, "effective_density_of_valence_states_at_300_K_per_cm3": 4.9e+20, "valence_top_at": "near k = (0, 0, 0.24)", "distance_to_the_next_valence_band_eV": 0.0}, "structure": {"cell": {"a": 8.909, "b": 8.475, "c": 4.983}, "sites": [["Cs", "4a", -0.0075, 0.1782, 0], ["B", "4a", 0.171, 0.5974, 0.0017], ["Si", "4a", 0.1695, 0.416, 0.502], ["O", "4a", -0.0079, 0.3817, 0.5098], ["O", "4a", 0.2793, 0.9873, 0.7134], ["O", "4a", 0.2805, 0.0385, 0.2374], ["O", "4a", 0.2412, 0.7527, 0.051]], "relaxed_in": "r²SCAN", "starting_structure": "a guess, made by putting other elements into a known structure and scaling its cell"}, "ground_state": {"method": "r²SCAN", "program": "dft", "energy_above_hull_meV_per_atom": 19, "magnetic_order": "none"}, "notes_on_the_results": {"notes": ["The valence band comes within 0.02 eV of its top at Γ too.", "The remaining notes are on the crystal's structure and ground state.", "The crystal's relaxation moved far from the starting structure."]}, "run_times": {"this_property": ["r²SCAN single point with band energies, 6 runs (28 atoms, 24 k-points): from 14 s (bands at 36 k-points) to 70 s (bands at 320 k-points) on 16 vCPUs (Intel Xeon), summing to 4.0 min.", "r²SCAN single point with band energies (28 atoms, 24 k-points, bands at 1 k-point): 15 s on 4 vCPUs (Intel Xeon).", "BoltzTraP2, band interpolation and Boltzmann transport (28 atoms, 11 bands, 486 irreducible k-points): 12 s on 4 vCPUs (AMD EPYC).", "Together these used 67 vCPU-minutes."]}}